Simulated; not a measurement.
{"series": "Adsorption of light diatomic gases on TiN(111), with a full layer of O in the places of the next N, and H on one O in three", "what_changes": "the molecule", "about": "These values are gathered from the members' own records, and the series may have further members that aren't given here. A pair of members is compared in the methods that have both. The methods disagree on it if two put it in opposite orders, each by more than any stated margin, and it's otherwise too close to tell if one is within that margin. Signs are counted likewise. A percentage is null where the mean size is within the margin. Agreement between methods doesn't show that they're right.", "quantities": [{"quantity": "adsorption energy, in eV", "methods_and_checks": ["Plane-wave PAW DFT, with one adsorbate in a periodic slab's cell. A learned potential proposed the poses, r²SCAN+rVV10 relaxed the best, and the other functionals took its lowest structure, which they relaxed again on metals and left as it was elsewhere, so another form may be lower in them. Each value is for the lowest structure found in which the adsorbate stays whole, counted from the clean slab and the free adsorbate, and is negative for binding. A member that reacted in every start, or in effect in its lowest structure, is missing. Reactions weren't searched for and no barrier was calculated, so a member with no remark on a lower product may be only metastable too. Members can also differ in their cell, as each one's coverage shows, and unlike surfaces in their slab's thickness and in how fully they're ended."], "members": [{"member": "H2", "note": "1.1 per nm²; no bond to the surface; its class is unchecked against measurements", "r²SCAN+rVV10": -0.08, "rev-vdW-DF2": -0.08, "vdW-DF2": -0.09}, {"member": "N2", "note": "1.1 per nm²; no bond to the surface; its class is unchecked against measurements", "r²SCAN+rVV10": -0.19, "rev-vdW-DF2": -0.17, "vdW-DF2": -0.19}, {"member": "CO", "note": "1.1 per nm²; no bond to the surface; its class is unchecked against measurements", "r²SCAN+rVV10": -0.27, "rev-vdW-DF2": -0.24, "vdW-DF2": -0.24}, {"member": "NO", "note": "1.1 per nm²; O bonded to the surface's Ti at 1.86 Å, with 3 Ti–N and 2 Ti–O bonds of the slab opened; its class is unchecked against measurements", "r²SCAN+rVV10": -2.15, "rev-vdW-DF2": -1.85, "vdW-DF2": -2.58, "RPBE": -1.7}, {"member": "O2", "note": "1.1 per nm²; O bonded to the surface's Ti at 1.81 Å, with 3 Ti–N bonds of the slab opened; the search also met a lower product of a reaction, at -2.66 eV in r²SCAN+rVV10; its class is unchecked against measurements", "r²SCAN+rVV10": -2.37, "rev-vdW-DF2": -2.24, "vdW-DF2": -3.13, "RPBE": -2.15}], "agreement": {"margin": 0.05, "all methods": {"on_each_member's_sign": {"agree": 5, "disagree": 0}, "on_each_pair's_order": {"agree": 9, "disagree": 0, "too_close_to_tell": 1}}, "rev-vdW-DF2 against r²SCAN+rVV10": {"on_each_member's_sign": {"agree": 5, "disagree": 0}, "on_each_pair's_order": {"agree": 10, "disagree": 0}, "mean_difference": 0.096, "mean_absolute_difference_as_percent_of_the_mean_size": 9.5, "mean_absolute_difference_in_changes_between_members_as_percent_of_their_mean_size": 10.9}, "vdW-DF2 against r²SCAN+rVV10": {"on_each_member's_sign": {"agree": 5, "disagree": 0}, "on_each_pair's_order": {"agree": 9, "disagree": 0, "too_close_to_tell": 1}, "mean_difference": -0.234, "mean_absolute_difference_as_percent_of_the_mean_size": 24.3, "mean_absolute_difference_in_changes_between_members_as_percent_of_their_mean_size": 30.7}, "RPBE against r²SCAN+rVV10": {"on_each_member's_sign": {"agree": 2, "disagree": 0}, "on_each_pair's_order": {"agree": 1, "disagree": 0}, "mean_difference": 0.335, "mean_absolute_difference_as_percent_of_the_mean_size": 14.8, "mean_absolute_difference_in_changes_between_members_as_percent_of_their_mean_size": 104.5}}}]}